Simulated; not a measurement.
{"formula": "Rb2NaAsO4", "space_group": "P2_1/m", "property": "orbital make-up of the electronic states", "method": {"name": "r²SCAN, with Löwdin's projections of the states", "program": "our DFT code", "known_error": "In our tests on 61 crystals, our DFT code and VASP agreed within 0.05 eV on a centre and 1 point on a share nine times in ten, but another choice of orbitals often changes a share by 10 to 60% of itself, and typically moves a centre by 0.1 eV, or by 0.3 for an early metal's d and 0.7 for a metal's p."}, "notes": ["Our DFT code projects the states on free atoms' orbitals, made orthogonal by Löwdin's method, and our own script averages over energy, so counts and shares are approximate.", "A shell's centre is the mean energy of the middle 80% of its filled states, over all its element's atoms, and its marks are the means around their 10% and 90% points. Its count includes its share of the bonds, so a formally empty shell has one too.", "What a shell has below the lowest energy that is counted, as in the 2s bands of N, O and F, is left out, so its count can be short.", "Energies are from the valence-band top, and states are counted down to −12 eV, or −17 for Rb 4p and As 4s. A shell may have gaps between its marks, so its centre is a mean and needn't be a level. Weight in a distant band can pull a mark far out, and the centre too.", "The shares of the highest filled and the lowest empty state are means over any states that are degenerate with them. Those within 0.3 eV can differ, since a flatter band nearby can outweigh that state.", "These states are calculated without spin–orbit coupling, which would split Rb 4p.", "The remaining notes are on the crystal's structure and ground state.", "The gap in r²SCAN is typically 20 to 30% too narrow, by our tests."], "caution": "Some of these results are doubtful; see the notes after them.", "values": {"filled_shells": {"Rb 4p": {"electrons_per_atom": 6.0, "centre_eV": -9.08, "lower_mark_eV": -9.5, "upper_mark_eV": -8.7}, "As 4s": {"electrons_per_atom": 0.5, "centre_eV": -7.21, "lower_mark_eV": -7.5, "upper_mark_eV": -7.1}, "As 4p": {"electrons_per_atom": 1.2, "centre_eV": -3.75, "lower_mark_eV": -4.0, "upper_mark_eV": -3.1}, "O 2p": {"electrons_per_atom": 5.1, "centre_eV": -1.47, "lower_mark_eV": -4.4, "upper_mark_eV": -0.2}}, "shares_within_0.3_eV_of_the_valence_band_top_percent": {"O 2p": 98, "the rest": 2}, "shares_within_0.3_eV_of_the_conduction_band_bottom_percent": {"O 2p": 10, "As 4s": 6, "the rest": 84}, "shares_of_the_highest_filled_state_percent": {"O 2p": 99, "the rest": 1}, "shares_of_the_lowest_empty_state_percent": {"O 2p": 8, "As 4s": 5, "the rest": 87}}, "structure": {"cell": {"a": 5.884, "b": 5.983, "c": 7.928, "beta": 92.35}, "sites": [["Rb", "2e", 0.1581, 0.25, 0.1827], ["Rb", "2e", 0.7007, 0.25, 0.4925], ["Na", "2e", 0.6365, 0.25, 0.9763], ["As", "2e", 0.2133, 0.25, 0.7466], ["O", "2e", 0.2034, 0.25, 0.5329], ["O", "2e", 0.9469, 0.25, 0.8206], ["O", "4f", 0.3581, 0.022, 0.8209]], "relaxed_in": "r²SCAN", "starting_structure": "a guess, made by putting other elements into another crystal's structure, and relaxing or resizing it with learned potentials"}, "ground_state": {"method": "r²SCAN", "program": "our DFT code", "energy_above_hull_meV_per_atom": 0, "magnetic_order": "none"}, "notes_on_the_results": {"notes": ["The highest energy at which Rb 4p holds most of the states is −8.58 eV, and the next band begins 1.15 eV above that.", "The rest of the states lies in shells that aren't named, such as most elements' outer s, or in no orbital, as between the atoms. At the conduction-band bottom it is so large that the named shells are a poor description. Most metals' empty p shells aren't projected on, so their neighbours' counts and shares take in part of that weight."]}, "run_times": {"this_property": ["Our DFT code, r²SCAN single point with density of states (16 atoms, 100 k-points, 700-point k-mesh for the density of states): 43 s on 16 vCPUs (Intel Xeon)."]}}